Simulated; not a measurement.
{"material": "P6₃/mmc MoS₂(0001) on P4₂/nmc HfO₂(101)", "family": "junctions of semiconductors and insulators", "design": {"substrate": "HfO2 P4_2/nmc", "film": "MoS2", "fit": 1}, "method": "One abrupt interface between two stoichiometric slabs in vacuum, at 0 K, with the film strained to the substrate. Indices are on the axes of each space group's standard setting. Each crystal was relaxed beforehand in r²SCAN+rVV10 in VASP. The learned potential PET-MAD ranked its faces and endings, and with D3 chose the arrangement, and but for magnetic metals and some other magnets set the film's thinning and inner displacements and each slab's far face, which DFT holds as they are. r²SCAN+rVV10 in our DFT code (PAW, 480 eV, dipole correction) relaxed up to 6 Å on each side of the interface, and the same atoms of each slab alone, for up to three pairs of endings. The values are those of the pair with the highest work of separation less the cost of its two cuts, which is the potential's less what the bare slabs gain in DFT. Band edges are those of the unstrained bulk crystals in HSE06, plus any spin–orbit shift from r²SCAN in VASP, lined up by the atoms' potentials in each slab's middle, and followed to the interface along any field there.", "check_against_measurements": {"summary": "The valence offsets were compared with published measurements on 103 pairs, whatever face was measured, and the conduction offsets on 40, many of them derived from measured gaps. They were 0.91 and 0.93 eV off (root mean square). Half of the valence offsets were within 0.38 eV, but 19 missed by over 1 eV, and the worst by 3.9 eV. Sorted afterwards, those with a face that is said to be made neutral by a partly filled plane, or with a warning of a field, did no better than predicting no change, and those with a gap of over 6 eV were about 1.2 eV off. The work and the dipole are unchecked. About a fifth of the library was added after this comparison: most of its magnets, ordered alloys and semimetals, every crystal of over 24 atoms, and those with Pr, Nd or a noble gas.", "properties": {"valence offset": {"bar": "missed, with a mean error in a change of 0.92 eV, against a bar of 0.35 and 1.76 for predicting no change", "least_change_taken_as_resolved": "0.95 eV"}, "conduction offset": {"bar": "missed, with a mean error in a change of 0.70 eV, against a bar of 0.35 and 1.42 for predicting no change", "least_change_taken_as_resolved": "0.95 eV"}}}, "warnings": ["Nothing tests how far the two crystals would react in time, or whether this interface could be grown. Other faces, endings or oxygen contents can give very different values."], "substrate": {"formula": "HfO2", "space_group": "P4_2/nmc", "lattice_lengths_A": [3.564, 3.564, 5.152], "face": "(101)", "cells_in_the_ending": 1, "outer_planes_before_relaxing": "O₂, Hf₂ at 0.9 Å, O₂ at 1.6 Å, O₂ at 3.1 Å", "on_the_relaxed_bare_face": "each element's outermost atom lies at a depth of 0.0 Å for O and 0.8 Å for Hf", "hse06_gap_eV": 6.3, "r2scan_rvv10_gap_without_spin_orbit_coupling_eV": 5.16, "spin_orbit_coupling_included": true, "bare_ionisation_energy_eV": 8.32, "bare_electron_affinity_eV": 2.02}, "film": {"formula": "MoS2", "space_group": "P6_3/mmc", "lattice_lengths_A": [3.175, 3.175, 12.402], "face": "(0001)", "cells_in_the_ending": 1, "outer_planes_before_relaxing": "S, Mo at 1.6 Å", "on_the_relaxed_bare_face": "each element's outermost atom lies at a depth of 0.0 Å for S and 1.6 Å for Mo", "note": "The lattice lengths are the unstrained crystal's, and the bare levels the strained film's.", "hse06_gap_eV": 1.45, "r2scan_rvv10_gap_without_spin_orbit_coupling_eV": 1.01, "spin_orbit_coupling_included": true, "bare_ionisation_energy_eV": 5.63, "bare_electron_affinity_eV": 4.18}, "fit": "8 cells of MoS₂(0001) on 3 of HfO₂(101), with [11-20] along [10-1], in 67.0 Å² and 222 atoms; the film is strained by −1.3% and −2.8% in the plane and +1.6% along its normal", "values": {"valence_offset_eV": 2.71, "conduction_offset_eV": -2.15, "work_of_separation_J_per_m2": 0.37, "shortest_distance_across_A": 3.02, "interface_dipole_eV": 0.01, "alignment": "straddling (type I), with the lower conduction edge in MoS₂ and the higher valence edge in MoS₂"}, "standard_errors": {}, "definitions": {"valence_offset_eV": "The film's valence edge less the substrate's.", "conduction_offset_eV": "The film's conduction edge less the substrate's.", "work_of_separation_J_per_m2": "The energy to part the interface into two relaxed slabs, with the film still strained.", "shortest_distance_across_A": "The shortest distance between an atom of the substrate and one of the film.", "interface_dipole_eV": "How far joining raises the film's levels against the substrate's, from where a common vacuum level puts them."}, "search": ["the learned potential PET-MAD, with D3's dispersion, relaxed 32 placings, and has a work of separation of 0.41 J/m² for this one", "HfO₂ ends, before relaxing and in one cell of its face, in O₂, Hf₂ at 0.9 Å, O₂ at 1.6 Å, O₂ at 3.1 Å", "MoS₂ ends, before relaxing and in one cell of its face, in S, Mo at 1.6 Å"], "other_endings": [], "bonding": "shortest distance across 3.02 Å (S–O, the film's atom first); contacts within 1.17 times their covalent radii and 0.7 Å of both atoms' shortest: none", "structure": {"cell_A": [[0.0, 6.265, 0.0], [-10.693, 0.0, 0.0], [0.0, 0.0, 57.6]], "symbols": "O O Hf Hf O O O O Hf Hf O O O O Hf Hf O O O O Hf Hf O O O O Hf Hf O O O O Hf Hf O O O O Hf Hf O O O O Hf Hf O O O O Hf Hf O O O O Hf Hf O O O O Hf Hf O O O O Hf Hf O O O O Hf Hf O O O O Hf Hf O O O O Hf Hf O O O O Hf Hf O O O O Hf Hf O O O O Hf Hf O O O O Hf Hf O O O O Hf Hf O O O O Hf Hf O O S Mo S S Mo S S Mo S S Mo S S Mo S S Mo S S Mo S S Mo S S Mo S S Mo S S Mo S S Mo S S Mo S S Mo S S Mo S S Mo S S Mo S S Mo S S Mo S S Mo S S Mo S S Mo S S Mo S S Mo S S Mo S S Mo S S Mo S S Mo S S Mo S S Mo S S Mo S S Mo S", "substrate_atoms": 126, "positions_from_the_learned_potential_A": [[-5.36, 5.68, 6.88], [-7.13, 2.24, 7.08], [-7.12, 4.52, 7.81], [-5.35, 1.3, 7.72], [-5.34, 3.64, 8.4], [-7.13, 0.11, 8.64], [-5.35, 1.51, 9.78], [-7.13, 4.26, 10.05], [-7.13, 0.28, 10.68], [-5.35, 3.38, 10.64], [-5.35, 5.68, 11.27], [-7.13, 2.15, 11.54], [-5.35, 3.57, 12.73], [-7.13, 0.02, 13.01], [-7.13, 2.3, 13.6], [-5.35, 5.43, 13.6], [-5.35, 1.45, 14.19], [-7.13, 4.17, 14.48], [-5.35, 5.59, 15.66], [-7.13, 2.05, 15.94], [-7.13, 4.33, 16.53], [-5.35, 1.2, 16.53], [-5.35, 3.47, 17.12], [-7.13, 6.2, 17.41], [-5.35, 1.36, 18.59], [-7.13, 4.08, 18.87], [-7.13, 0.09, 19.46], [-5.35, 3.22, 19.46], [-5.35, 5.5, 20.05], [-7.13, 1.96, 20.34], [-5.34, 3.38, 21.53], [-7.13, 6.12, 21.8], [-7.14, 2.14, 22.42], [-5.35, 5.25, 22.38], [-5.35, 1.27, 23.03], [-7.13, 4.01, 23.28], [-5.35, 5.42, 24.43], [-7.13, 1.89, 24.69], [-7.14, 4.2, 25.34], [-5.34, 1.03, 25.24], [-5.33, 3.29, 25.96], [-7.18, 6.08, 26.16], [-1.8, 5.68, 6.88], [-3.56, 2.24, 7.08], [-3.55, 4.52, 7.81], [-1.79, 1.3, 7.72], [-1.78, 3.64, 8.4], [-3.57, 0.11, 8.64], [-1.79, 1.51, 9.78], [-3.56, 4.26, 10.05], [-3.56, 0.28, 10.68], [-1.78, 3.38, 10.64], [-1.78, 5.68, 11.27], [-3.56, 2.15, 11.54], [-1.78, 3.57, 12.73], [-3.56, 0.02, 13.01], [-3.56, 2.3, 13.6], [-1.78, 5.43, 13.6], [-1.78, 1.45, 14.19], [-3.56, 4.17, 14.48], [-1.78, 5.59, 15.66], [-3.56, 2.05, 15.94], [-3.56, 4.33, 16.53], [-1.78, 1.2, 16.53], [-1.78, 3.47, 17.12], [-3.56, 6.2, 17.41], [-1.78, 1.36, 18.59], [-3.56, 4.08, 18.87], [-3.56, 0.09, 19.46], [-1.78, 3.22, 19.46], [-1.78, 5.5, 20.05], [-3.56, 1.96, 20.34], [-1.79, 3.37, 21.53], [-3.56, 6.13, 21.81], [-3.56, 2.15, 22.41], [-1.78, 5.25, 22.38], [-1.78, 1.27, 23.03], [-3.56, 4.03, 23.27], [-1.77, 5.41, 24.43], [-3.57, 1.9, 24.66], [-3.56, 4.23, 25.33], [-1.79, 1.02, 25.25], [-1.8, 3.28, 25.95], [-3.55, 6.14, 26.14], [-8.93, 5.68, 6.88], [-10.69, 2.24, 7.08], [-10.68, 4.52, 7.81], [-8.92, 1.3, 7.72], [-8.91, 3.64, 8.4], [-0.01, 0.11, 8.64], [-8.91, 1.51, 9.78], [-10.69, 4.26, 10.05], [-10.69, 0.28, 10.68], [-8.91, 3.38, 10.64], [-8.91, 5.68, 11.27], [-10.69, 2.15, 11.54], [-8.91, 3.57, 12.73], [0.0, 0.02, 13.01], [0.0, 2.3, 13.6], [-8.91, 5.43, 13.6], [-8.91, 1.45, 14.19], [0.0, 4.17, 14.48], [-8.91, 5.59, 15.66], [0.0, 2.05, 15.94], [0.0, 4.33, 16.53], [-8.91, 1.2, 16.53], [-8.91, 3.47, 17.12], [0.0, 6.2, 17.41], [-8.91, 1.36, 18.59], [0.0, 4.08, 18.87], [0.0, 0.09, 19.46], [-8.91, 3.22, 19.46], [-8.91, 5.5, 20.05], [0.0, 1.96, 20.34], [-8.9, 3.37, 21.53], [-0.0, 6.12, 21.8], [-10.69, 2.13, 22.42], [-8.91, 5.24, 22.37], [-8.91, 1.27, 23.03], [-0.01, 4.0, 23.27], [-8.93, 5.4, 24.4], [-10.69, 1.89, 24.7], [-10.69, 4.21, 25.33], [-8.91, 0.98, 25.27], [-8.91, 3.3, 25.97], [-10.67, 6.09, 26.17], [-7.29, 2.12, 50.72], [-6.41, 0.55, 49.14], [-7.29, 2.12, 47.57], [-6.41, 0.55, 44.52], [-7.3, 2.12, 42.95], [-6.41, 0.55, 41.37], [-7.3, 2.12, 38.23], [-6.42, 0.56, 36.65], [-7.3, 2.12, 35.08], [-6.41, 0.55, 32.05], [-7.3, 2.11, 30.48], [-6.39, 0.56, 28.91], [-4.62, 0.55, 50.72], [-3.73, 5.25, 49.14], [-4.62, 0.55, 47.57], [-3.74, 5.25, 44.52], [-4.62, 0.55, 42.95], [-3.74, 5.25, 41.37], [-4.63, 0.56, 38.23], [-3.74, 5.25, 36.65], [-4.63, 0.56, 35.08], [-3.74, 5.24, 32.06], [-4.62, 0.54, 30.48], [-3.74, 5.22, 28.92], [-7.29, 5.25, 50.72], [-6.41, 3.68, 49.14], [-7.29, 5.25, 47.57], [-6.41, 3.69, 44.52], [-7.3, 5.25, 42.95], [-6.41, 3.69, 41.37], [-7.3, 5.25, 38.23], [-6.42, 3.69, 36.65], [-7.3, 5.25, 35.08], [-6.42, 3.68, 32.06], [-7.3, 5.25, 30.48], [-6.42, 3.68, 28.9], [-4.62, 3.69, 50.72], [-3.73, 2.12, 49.14], [-4.62, 3.69, 47.57], [-3.74, 2.12, 44.52], [-4.62, 3.69, 42.95], [-3.74, 2.12, 41.37], [-4.63, 3.69, 38.23], [-3.74, 2.12, 36.65], [-4.63, 3.69, 35.08], [-3.74, 2.11, 32.06], [-4.63, 3.66, 30.48], [-3.74, 2.11, 28.9], [-1.95, 2.12, 50.72], [-1.06, 0.55, 49.14], [-1.95, 2.12, 47.57], [-1.06, 0.55, 44.52], [-1.95, 2.12, 42.95], [-1.07, 0.55, 41.37], [-1.96, 2.12, 38.23], [-1.07, 0.56, 36.65], [-1.96, 2.12, 35.08], [-1.07, 0.55, 32.05], [-1.96, 2.11, 30.48], [-1.08, 0.55, 28.91], [-9.97, 0.55, 50.72], [-9.08, 5.25, 49.14], [-9.96, 0.55, 47.57], [-9.08, 5.25, 44.52], [-9.97, 0.55, 42.95], [-9.09, 5.25, 41.37], [-9.98, 0.56, 38.23], [-9.09, 5.25, 36.65], [-9.98, 0.56, 35.08], [-9.08, 5.25, 32.05], [-9.97, 0.54, 30.47], [-9.08, 5.24, 28.9], [-1.95, 5.25, 50.72], [-1.06, 3.68, 49.14], [-1.95, 5.25, 47.57], [-1.06, 3.69, 44.52], [-1.95, 5.25, 42.95], [-1.07, 3.69, 41.37], [-1.96, 5.25, 38.23], [-1.07, 3.69, 36.65], [-1.96, 5.25, 35.08], [-1.06, 3.68, 32.05], [-1.95, 5.24, 30.48], [-1.05, 3.68, 28.91], [-9.97, 3.69, 50.72], [-9.08, 2.12, 49.14], [-9.96, 3.69, 47.57], [-9.08, 2.12, 44.52], [-9.97, 3.69, 42.95], [-9.09, 2.12, 41.37], [-9.98, 3.69, 38.23], [-9.09, 2.12, 36.65], [-9.98, 3.69, 35.08], [-9.08, 2.1, 32.05], [-9.96, 3.67, 30.48], [-9.08, 2.09, 28.89]], "relaxed_positions_A": [[-5.36, 5.68, 6.88], [-7.13, 2.24, 7.08], [-7.12, 4.52, 7.81], [-5.35, 1.3, 7.72], [-5.34, 3.64, 8.4], [-7.13, 0.11, 8.64], [-5.35, 1.51, 9.78], [-7.13, 4.26, 10.05], [-7.13, 0.28, 10.68], [-5.35, 3.38, 10.64], [-5.35, 5.68, 11.27], [-7.13, 2.15, 11.54], [-5.35, 3.57, 12.73], [-7.13, 0.02, 13.01], [-7.13, 2.3, 13.6], [-5.35, 5.43, 13.6], [-5.35, 1.45, 14.19], [-7.13, 4.17, 14.48], [-5.35, 5.59, 15.66], [-7.13, 2.05, 15.94], [-7.13, 4.33, 16.53], [-5.35, 1.2, 16.53], [-5.35, 3.47, 17.12], [-7.13, 6.2, 17.41], [-5.35, 1.36, 18.59], [-7.13, 4.08, 18.87], [-7.13, 0.09, 19.46], [-5.35, 3.22, 19.46], [-5.35, 5.5, 20.05], [-7.13, 1.96, 20.34], [-5.34, 3.37, 21.53], [-7.13, 6.12, 21.8], [-7.13, 2.14, 22.42], [-5.35, 5.25, 22.38], [-5.35, 1.26, 23.02], [-7.12, 4.02, 23.27], [-5.35, 5.42, 24.43], [-7.13, 1.89, 24.67], [-7.14, 4.21, 25.33], [-5.33, 1.04, 25.23], [-5.33, 3.28, 25.95], [-7.18, 6.09, 26.16], [-1.8, 5.68, 6.88], [-3.56, 2.24, 7.08], [-3.55, 4.52, 7.81], [-1.79, 1.3, 7.72], [-1.78, 3.64, 8.4], [-3.57, 0.11, 8.64], [-1.79, 1.51, 9.78], [-3.56, 4.26, 10.05], [-3.56, 0.28, 10.68], [-1.78, 3.38, 10.64], [-1.78, 5.68, 11.27], [-3.56, 2.15, 11.54], [-1.78, 3.57, 12.73], [-3.56, 0.02, 13.01], [-3.56, 2.3, 13.6], [-1.78, 5.43, 13.6], [-1.78, 1.45, 14.19], [-3.56, 4.17, 14.48], [-1.78, 5.59, 15.66], [-3.56, 2.05, 15.94], [-3.56, 4.33, 16.53], [-1.78, 1.2, 16.53], [-1.78, 3.47, 17.12], [-3.56, 6.2, 17.41], [-1.78, 1.36, 18.59], [-3.56, 4.08, 18.87], [-3.56, 0.09, 19.46], [-1.78, 3.22, 19.46], [-1.78, 5.5, 20.05], [-3.56, 1.96, 20.34], [-1.79, 3.37, 21.53], [-3.57, 6.13, 21.8], [-3.56, 2.15, 22.41], [-1.78, 5.25, 22.38], [-1.78, 1.26, 23.02], [-3.57, 4.04, 23.27], [-1.77, 5.41, 24.43], [-3.56, 1.91, 24.63], [-3.56, 4.24, 25.32], [-1.79, 1.03, 25.24], [-1.8, 3.27, 25.94], [-3.55, 6.15, 26.14], [-8.93, 5.68, 6.88], [-10.69, 2.24, 7.08], [-10.68, 4.52, 7.81], [-8.92, 1.3, 7.72], [-8.91, 3.64, 8.4], [-0.01, 0.11, 8.64], [-8.91, 1.51, 9.78], [-10.69, 4.26, 10.05], [-10.69, 0.28, 10.68], [-8.91, 3.38, 10.64], [-8.91, 5.68, 11.27], [-10.69, 2.15, 11.54], [-8.91, 3.57, 12.73], [0.0, 0.02, 13.01], [0.0, 2.3, 13.6], [-8.91, 5.43, 13.6], [-8.91, 1.45, 14.19], [0.0, 4.17, 14.48], [-8.91, 5.59, 15.66], [0.0, 2.05, 15.94], [0.0, 4.33, 16.53], [-8.91, 1.2, 16.53], [-8.91, 3.47, 17.12], [0.0, 6.2, 17.41], [-8.91, 1.36, 18.59], [0.0, 4.08, 18.87], [0.0, 0.09, 19.46], [-8.91, 3.22, 19.46], [-8.91, 5.5, 20.05], [0.0, 1.96, 20.34], [-8.91, 3.37, 21.53], [0.0, 6.12, 21.8], [-10.69, 2.14, 22.42], [-8.91, 5.25, 22.37], [-8.91, 1.25, 23.02], [-0.01, 4.02, 23.26], [-8.92, 5.39, 24.4], [-10.69, 1.89, 24.66], [-10.69, 4.22, 25.32], [-8.91, 0.98, 25.26], [-8.91, 3.29, 25.96], [-10.66, 6.1, 26.16], [-7.29, 2.1, 50.89], [-6.4, 0.54, 49.32], [-7.29, 2.1, 47.75], [-6.41, 0.54, 44.7], [-7.29, 2.1, 43.12], [-6.41, 0.54, 41.55], [-7.3, 2.11, 38.4], [-6.41, 0.54, 36.83], [-7.3, 2.11, 35.25], [-6.42, 0.54, 32.15], [-7.3, 2.1, 30.56], [-6.4, 0.54, 29.0], [-4.62, 0.54, 50.89], [-3.73, 5.24, 49.32], [-4.61, 0.54, 47.75], [-3.73, 5.24, 44.7], [-4.62, 0.54, 43.12], [-3.74, 5.24, 41.55], [-4.63, 0.54, 38.4], [-3.74, 5.24, 36.83], [-4.63, 0.54, 35.25], [-3.74, 5.23, 32.15], [-4.63, 0.53, 30.57], [-3.75, 5.22, 29.0], [-7.29, 5.24, 50.89], [-6.4, 3.67, 49.32], [-7.29, 5.24, 47.75], [-6.41, 3.67, 44.7], [-7.29, 5.24, 43.12], [-6.41, 3.67, 41.55], [-7.3, 5.24, 38.4], [-6.41, 3.67, 36.83], [-7.3, 5.24, 35.25], [-6.43, 3.67, 32.14], [-7.3, 5.24, 30.56], [-6.43, 3.67, 28.99], [-4.62, 3.67, 50.89], [-3.73, 2.1, 49.32], [-4.61, 3.67, 47.75], [-3.73, 2.1, 44.7], [-4.62, 3.67, 43.12], [-3.74, 2.11, 41.55], [-4.63, 3.67, 38.4], [-3.74, 2.11, 36.83], [-4.63, 3.67, 35.25], [-3.74, 2.1, 32.15], [-4.64, 3.66, 30.57], [-3.75, 2.1, 28.99], [-1.94, 2.1, 50.89], [-1.06, 0.54, 49.32], [-1.94, 2.1, 47.75], [-1.06, 0.54, 44.7], [-1.95, 2.1, 43.12], [-1.06, 0.54, 41.55], [-1.95, 2.11, 38.4], [-1.07, 0.54, 36.83], [-1.95, 2.11, 35.25], [-1.07, 0.54, 32.14], [-1.96, 2.11, 30.57], [-1.09, 0.54, 28.99], [-9.96, 0.54, 50.89], [-9.08, 5.24, 49.32], [-9.96, 0.54, 47.75], [-9.08, 5.24, 44.7], [-9.97, 0.54, 43.12], [-9.08, 5.24, 41.55], [-9.97, 0.54, 38.4], [-9.09, 5.24, 36.83], [-9.97, 0.54, 35.25], [-9.09, 5.24, 32.14], [-9.98, 0.53, 30.56], [-9.09, 5.24, 28.98], [-1.94, 5.24, 50.89], [-1.06, 3.67, 49.32], [-1.94, 5.24, 47.75], [-1.06, 3.67, 44.7], [-1.95, 5.24, 43.12], [-1.06, 3.67, 41.55], [-1.95, 5.24, 38.4], [-1.07, 3.67, 36.83], [-1.95, 5.24, 35.25], [-1.06, 3.67, 32.14], [-1.96, 5.24, 30.57], [-1.06, 3.68, 28.99], [-9.96, 3.67, 50.89], [-9.08, 2.1, 49.32], [-9.96, 3.67, 47.75], [-9.08, 2.1, 44.7], [-9.97, 3.67, 43.12], [-9.08, 2.11, 41.55], [-9.97, 3.67, 38.4], [-9.09, 2.11, 36.83], [-9.97, 3.67, 35.25], [-9.09, 2.1, 32.14], [-9.97, 3.67, 30.56], [-9.09, 2.09, 28.98]], "largest_force_eV_per_A": 0.062}, "run_times": ["structure search with the learned potential PET-MAD and D3 (222 atoms): 828 s on 16 vCPUs (AMD EPYC).", "r²SCAN+rVV10 potentials and edges of a bulk crystal in our DFT code, 2 runs (6 atoms): 4 to 5 s each on 16 vCPUs (AMD EPYC, Intel Xeon).", "HSE06 band edges of a bulk crystal in our DFT code, 2 runs (6 atoms): 6 to 7 s each on 16 vCPUs (AMD EPYC).", "r²SCAN+rVV10 relaxation of a slab in our DFT code, 3 runs (96 to 222 atoms): 56 to 1,276 s each on 16 vCPUs (AMD EPYC, Intel Xeon).", "r²SCAN+rVV10 single point of a slab in our DFT code, 3 runs (96 to 222 atoms): 41 to 463 s each on 16 vCPUs (AMD EPYC, Intel Xeon)."]}